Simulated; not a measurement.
{"formula": "Sr8Y", "space_group": "I4/mmm", "property": "orbital make-up of the electronic states", "method": {"name": "r²SCAN, with Löwdin's projections of the states", "program": "our DFT code", "known_error": "In our tests on 61 crystals, our DFT code and VASP agreed within 0.05 eV on a centre and 1 point on a share nine times in ten, but another choice of orbitals often changes a share by 10 to 60% of itself, and typically moves a centre by 0.1 eV, or by 0.3 for an early metal's d and 0.7 for a metal's p."}, "notes": ["Our DFT code projects the states on free atoms' orbitals, made orthogonal by Löwdin's method, and our own script averages over energy, so counts and shares are approximate.", "The remaining notes are on the crystal's structure and ground state.", "r²SCAN can give a metal moments that are too large, or that the real one lacks, and can choose the wrong order."], "caution": "The crystal's structure or ground state is in some doubt; see the notes after the results.", "structure": {"cell": {"a": 12.349, "c": 6.245}, "sites": [["Sr", "8h", 0.3408, 0.3408, 0], ["Sr", "8i", 0.3242, 0, 0], ["Y", "2a", 0, 0, 0]], "relaxed_in": "r²SCAN", "starting_structure": "a guess, made by putting other elements into a known structure and scaling its cell"}, "values": {"filled_shells": null, "shares_at_the_fermi_level_percent": null}, "ground_state": {"method": "r²SCAN", "program": "our DFT code", "energy_above_hull_meV_per_atom": 87, "magnetic_order": "ferromagnetic", "kind_of_order_is_decided_in_this_method": false}, "notes_on_the_results": {"notes": ["A run for this analysis departs from the ground state's: the energy differs by over 25 meV per atom and a moment differs by 0.79 μB. So one of the two isn't converged, or they are in different states. For that reason its figures, which follow, don't count as the crystal's values. Filled states per atom, of the shells that this analysis covers, with their centre, and in brackets their mean energies around the 10% and the 90% mark: Y 4d, 2.1 electrons at −0.54 eV (−1.29 to −0.08). Energies are from the Fermi level, and states are counted down to −17 eV. A shell may have gaps between its marks, and a little weight in a distant band can pull either one far out. The d shell of Y is wide enough to take in part of its neighbours' states, so its count can be too high.", "A run for this analysis departs from the ground state's: the energy differs by over 25 meV per atom and a moment differs by 0.79 μB. So one of the two isn't converged, or they are in different states. For that reason its figures, which follow, don't count as the crystal's values. States at the Fermi level, per eV and per atom of each element: Sr 4d 0.598 and Y 4d 1.939. So the states there are 59% Sr 4d, 24% Y 4d and 17% in other orbitals. The d shells of Sr and Y are wide enough to take in part of their neighbours' states, so their shares can be too high. All the states, of both spins, per eV and atom: 0.902 at the Fermi level. Below it they average 1.021 over 0.3 eV and 0.897 over 1.5 eV, and above it 2.081 and 1.859. Averaged over about 0.1 eV, the curve that gives those means has 1.504 at its own Fermi level, so the figures at the Fermi level depend much on how the states are smeared and sampled. Within 1.5 eV of the Fermi level, and averaged over about 0.1 eV, that density is highest (2.19) at +0.15 eV. It is lowest (0.61) at the lower end of that range.", "The remaining notes are on the crystal's structure and ground state.", "The magnetic order is undecided, since the lowest states are too close to rank with confidence."]}, "run_times": {"this_property": ["Our DFT code, r²SCAN single point with density of states, 8 runs (9 atoms, 12×12×12 k-mesh for the density of states, spin-polarised): from 2.4 min (7×7×7 k-mesh) to 3.7 min (10×10×10 k-mesh) on 16 vCPUs (AMD EPYC), summing to 25 min.", "Of these, the runs added for the analysis of the shells (methods run: r²SCAN) used 3.3 vCPU-hours.", "Of these, the runs added for the analysis of the Fermi level (methods run: r²SCAN) used 3.4 vCPU-hours.", "A calculation may also rest on runs that weren't added for it."]}}